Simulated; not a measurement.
{"formula": "Rb6MnTe4", "space_group": "P6_3mc", "property": "magnetic ground state among collinear orders", "method": {"name": "r²SCAN+rVV10", "program": "dft", "known_error": "On insulators without a U in our tests, it told rightly whether a magnet has a net moment or is an antiferromagnet in 124 of 135, missed measured ordered moments by 0.4 μB on average, and gave an order to 9 of 22 that really have none. Its competing phases and elements may have used any of our builds. Put on one zero, their energies agreed within 0.13 meV per atom in nine of ten, but about one magnetic run in fifty ended in another state."}, "notes": ["The moments are spins alone, and a site's is that within a sphere whose radius is about 0.4 of its atom's shortest bond.", "The values with spin–orbit coupling rest on a further run, with no atom moved and the spins started along c. All the others leave it out.", "Without a U, the gap in r²SCAN+rVV10 of a compound with moments on an open d shell can be several times too narrow."], "caution": "Some of these results are doubtful; see the notes after them.", "values": {"magnetic_order": "antiferromagnetic", "kind_of_order_is_decided_in_this_method": true, "net_moment_μB_per_formula_unit": 0.0, "site_moments_μB": {"Mn": [4.42, -4.42]}, "with_spin_orbit": {"sizes_of_spin_moments_μB": {"Mn": 4.42}}, "without_it_on_the_same_k_points": {"sizes_of_spin_moments_μB": {"Mn": 4.42}}, "list_of_orders": [{"order": "spins opposed in 2/3 of the Mn–Mn pairs at 7.81 Å", "energy_meV_per_magnetic_atom": -1.5}, {"order": "spins opposed in half of the Mn–Mn pairs at 7.81 Å", "energy_meV_per_magnetic_atom": -1.4}, {"order": "the ground state's order (spins opposed in all of the Mn–Mn pairs at 7.81 Å)", "energy_meV_per_magnetic_atom": -1.3}, {"order": "spins opposed in 1/3 of the Mn–Mn pairs at 7.81 Å", "energy_meV_per_magnetic_atom": -1.1}, {"order": "parallel spins", "energy_meV_per_magnetic_atom": 0}]}, "structure": {"cell": {"a": 11.306, "c": 8.576}, "sites": [["Rb", "6c", 0.1478, 0.8522, 0], ["Rb", "6c", 0.4762, 0.5238, 0.3104], ["Mn", "2b", "1/3", "2/3", 0.6935], ["Te", "2b", "1/3", "2/3", 0.0185], ["Te", "6c", 0.1975, 0.8025, 0.5946]], "relaxed_in": "r²SCAN+rVV10", "starting_structure": "a guess, made by putting other elements into another crystal's structure, and relaxing or resizing it with learned potentials"}, "ground_state": {"method": "r²SCAN+rVV10", "program": "dft", "energy_above_hull_meV_per_atom": 0}, "notes_on_the_results": {"notes": ["By their coarse meshes of k-points, the list's energies can be several meV off.", "Spins are opposed in all of the Mn–Mn pairs at 7.81 Å and in none at 8.58 Å. The spins form alternating (001) layers, 4.3 Å apart. With its spins parallel, the net moment is 5.00 μB per formula unit, which counts the spin outside the spheres too. The spins lie 7.8 Å or more apart and hardly couple, so they would be paramagnetic at all but the lowest temperatures.", "This is the lowest state found from five collinear starts. The list's distances and energies, per Mn, are from rougher runs with fewer k-points, on the structure relaxed from parallel spins. With the full k-points, and relaxed only where that promised a gain, this state lies 1.3 meV per Mn below parallel spins. Relaxing this order promised next to no gain, so its structure is the one to which the parallel start relaxed. The order that is lowest in the list has no final run to set against this one, so the pattern of the opposed spins is in doubt."]}}